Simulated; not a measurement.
{"property": "structure and energy of a dislocation's core", "host": "InAs", "host_structure": "zinc-blende", "dislocation": "90° Shockley partial", "burgers_vector": "1/6⟨112⟩, 2.49 Å long", "line": "⟨110⟩", "glide_plane": "{111}", "form": "glide set, with the double-period reconstruction", "series": "The 90° Shockley partial by host and by form, and the dislocations of InAs.", "cell": "A periodic cell of 288 atoms, 8.6 Å long along the line, has two straight dislocations of opposite sign, joined by a ribbon of intrinsic stacking fault. Each lies 21 Å from the nearest other, and the cell was strained to cancel its mean stress, except along the line. The two cores are chemically unlike, and can carry opposite charges, which shifts each one's electrostatic potential.", "method": "Plane-wave PAW DFT, at 0 K, with no vibrations or spin–orbit coupling. Every run has a cutoff of 330 eV (the middle of its fade, and below the program's default for many elements), with the DFT code's larger frozen core for As, and Gaussian smearing of 0.01 eV. r²SCAN relaxed the structures, at its own lattice. The values in HSE06 and LAK are single points on those, scaled for LAK to its own volume. Each supercell's energy follows the DFT code's search for lower electronic states, magnetic ones included. Forces are under 0.005 eV/Å on a 1×1×2 k-mesh that is shifted by a quarter step. The final energies and bands are on Γ-centred meshes, of 1×1×6 in r²SCAN and LAK, and 1×1×4 in HSE06.", "search": "Classical potentials, fitted to other crystals of this sort or to this one, relaxed 708 starts from elasticity, some after heating. DFT relaxed 3 of their low or well-known forms. The learned potential PET-MAD then relaxed 320 random leaps from the lowest, and DFT relaxed 2 of its other forms. Only neutral, stoichiometric cells of this period were tried.", "definition": "Energies are for each Å of one dislocation, as the mean of the two. The excess is over the same atoms in the perfect crystal, and depends on this cell. The core's energy is that less the array's anisotropic elastic energy and the fault's, such that a lone dipole of width d along x has 2 E_core + 2 K ln(d/b) + γd. So it depends on the choice of b as the core's radius. The excess volume is the cell's over the crystal's for the same atoms, at the crystal's length along the line. Forms are compared by the core's energy, with r²SCAN's elastic and fault energies in every method.", "known_errors": "This kind of calculation missed its check against measurements. Only 4 of 11 HSE06 level depths were within a factor of 1.5 (median error 61%), and those of partials in CdTe, ZnSe and GaN, which charge each other in these cells, were 680–850% too deep. r²SCAN matched 9 of 11 imaged forms, no better than guessing, missing AlN's edge and GaN's mixed core. Two spacings in CdTe were 1% and 11% too wide. Energies and bond lengths are unchecked. For the lowest forms of 12 partials and Lomer dislocations, a cell with 1.8 times the atoms changed the core's energy by 0.005 eV/Å (2%) on average, and the array's HSE06 gap by 0.05 eV (5%). Split and metallic cores can change several times as much. In 19 random cases, twice as many leaps from another seed found a lower form twice, by up to 0.015 eV/Å (4%), and once missed the first search's, by 0.07 eV/Å (12%). In 58 tests of r²SCAN, PBEsol and RPBE on small cells, these settings gave forces within 0.5% of those at 600 eV with the default cores.", "doubts": ["Some of these results are doubtful; see the notes after them."], "excess_energy_eV_per_ang": {"r²SCAN": 0.437, "HSE06": 0.446, "LAK": 0.468}, "in_r²SCAN": {"core_energy_eV_per_ang": 0.164, "elastic_energy_eV_per_ang": 0.255, "prefactor_K_eV_per_ang": 0.126, "fault_energy_mJ_per_m2": 26, "excess_volume_ang3_per_ang": 0.2, "crystal": {"lattice_ang": {"a": 6.11}, "stiffness_GPa": {"C11": 83, "C12": 45, "C44": 38}}}, "forms": {"energy_over_r²SCAN's_lowest_form_eV_per_ang": {"glide set, with the double-period reconstruction": {"r²SCAN": 0.0, "HSE06": 0.0, "LAK": 0.0}, "glide set, with the single-period reconstruction": {"r²SCAN": 0.025, "HSE06": 0.029, "LAK": 0.024}, "another bonding, which relaxed from the start 'glide set, unreconstructed'": {"r²SCAN": 0.041, "HSE06": 0.047, "LAK": 0.041}}, "agreement": "No method puts another form more than 0.005 eV/Å below r²SCAN's lowest."}, "Kohn_Sham_levels": {"about": "In eV above the perfect crystal's valence edge, as the potential at the atoms farthest from the cores places it, and at the mesh's k-points. They include the shifts from the array's strain and its fault. Where has_gap is false, bands overlap or are partly filled. bands has up to four filled and four empty ones that reach into the gap (in a magnetic cell each is one spin's), each as its lowest and highest level, its filling, and at its end nearest mid-gap its shares within 2.3 bonds of the As core and the In core (where an even spread gives 0.11).", "r²SCAN": {"crystal's_gap": 0.08, "highest_filled_level": 0.22, "lowest_empty_level": 0.37, "has_gap": true}, "HSE06": {"crystal's_gap": 0.36, "highest_filled_level": 0.25, "lowest_empty_level": 0.54, "has_gap": true, "bands": [[-0.21, 0.06, 1.0, 0.01, 0.4], [0.07, 0.15, 1.0, 0.0, 0.82], [0.16, 0.25, 1.0, 0.01, 0.71]]}, "LAK": {"crystal's_gap": 0.26, "highest_filled_level": 0.3, "lowest_empty_level": 0.5, "has_gap": true}}, "structure_in_r²SCAN": {"about": "z is along the line, and y normal to {111}. The atoms nearest to a core are given as element, x, y and z in Å from its middle, and Löwdin charge in e (less the cell's mean). Atoms count as bonded within 1.2 times the crystal's bond, and like ones that share no unlike neighbour within 1.22 times their covalent radii's sum and 1.4 bonds (1.5 if both lack a neighbour). A core is named after the element of most of its oddly bonded atoms.", "cell_ang": [[21.12, -21.22, 0.02], [23.68, 21.22, -0.04], [0.0, 0.0, 8.64]], "As core": {"period_ang": 8.64, "in_8.64_ang_of_line": {"rings_of_3_4_5_or_7_atoms": {"5": 4, "7": 8}, "atoms_without_their_four_usual_neighbours": {"As bonded to 1 As and 3 In": 4}}, "shortest_and_longest_bonds_ang": {"In–As": [2.58, 2.77], "As–As": [2.49, 2.49]}, "least_and_greatest_bond_angle_deg": [93, 132], "least_and_greatest_Voronoi_volume_percent_over_the_crystal's": [-5.5, 5.9], "atoms": ["As -0.58 -0.30 5.27 -0.12", "In -0.59 0.81 2.76 0.27", "As 0.98 -0.28 0.91 -0.11", "In 0.99 0.86 7.07 0.27", "In 0.29 -2.85 0.31 0.26", "In 0.03 -2.88 4.65 0.26", "As -2.89 -0.29 6.20 -0.15", "As -2.97 -0.15 2.10 -0.28", "As 3.29 -0.29 1.86 -0.16", "As 3.35 -0.16 6.38 -0.29", "As 0.14 3.36 2.34 -0.27", "As 0.32 3.42 6.66 -0.27", "As 1.33 -3.78 6.72 -0.27", "In -3.92 0.83 8.51 0.28", "As 1.31 -3.79 2.50 -0.27", "As -2.20 -3.64 0.02 -0.26", "In -4.23 0.81 4.20 0.26", "In -3.39 -2.78 2.18 0.28", "In -1.10 4.27 4.49 0.28", "In -1.08 4.28 0.13 0.28", "In 4.34 0.82 4.17 0.28", "In -3.44 -2.88 6.47 0.26", "As -2.34 -3.86 4.33 -0.28", "In 3.73 -2.80 6.51 0.28", "In 4.63 0.78 8.47 0.27", "In 3.74 -2.89 2.19 0.26", "As -3.68 3.41 4.35 -0.28", "As -3.64 3.46 8.62 -0.27", "In 2.74 4.21 2.17 0.28"]}, "In core": {"period_ang": 8.64, "in_8.64_ang_of_line": {"rings_of_3_4_5_or_7_atoms": {"5": 4, "7": 8}, "atoms_without_their_four_usual_neighbours": {"In bonded to 3 As and 1 In": 4}}, "shortest_and_longest_bonds_ang": {"In–As": [2.6, 2.78], "In–In": [2.81, 2.81]}, "least_and_greatest_bond_angle_deg": [93, 139], "least_and_greatest_Voronoi_volume_percent_over_the_crystal's": [-4.3, 7.2], "atoms": ["As 0.66 -0.16 3.95 -0.28", "In 0.43 0.89 1.47 0.15", "As -1.11 -0.18 8.27 -0.28", "In -0.87 0.88 5.81 0.15", "In -0.01 -2.72 4.22 0.28", "In -0.40 -2.74 8.54 0.29", "In 2.95 0.89 0.23 0.13", "In 3.14 0.67 4.34 0.27", "As -0.24 3.40 6.39 -0.27", "As -0.26 3.40 2.08 -0.28", "In -3.38 0.88 4.56 0.14", "In -3.58 0.68 0.04 0.28", "As 1.12 -3.58 6.48 -0.27", "As 1.13 -3.58 1.99 -0.26", "As 4.10 -0.11 6.66 -0.25", "As 4.38 -0.19 2.19 -0.28", "As -2.67 -3.49 4.35 -0.27", "In -1.42 4.30 8.56 0.27", "As -4.54 -0.12 2.35 -0.26", "In -1.45 4.35 4.26 0.27", "In 3.71 -2.74 6.52 0.28", "In 3.75 -2.76 2.13 0.28", "As -2.90 -3.68 0.02 -0.27", "As 3.36 3.34 4.25 -0.27", "In 2.23 4.25 6.43 0.27", "As -4.82 -0.18 6.53 -0.29", "In 2.18 4.35 2.11 0.27", "As 3.45 3.48 8.62 -0.28", "In -4.14 -2.75 2.22 0.28", "In -4.18 -2.76 6.48 0.28"]}}, "notes_on_the_results": {"doubts": ["In r²SCAN and LAK a filled level lies above the crystal's conduction edge. Only the small cell keeps those electrons there, and a lone core would probably give them up."]}, "run_times": ["r²SCAN relaxations of a clean dipole's atoms and cell, in the DFT code, 2 runs (288 atoms): 49 to 62 s each on one H200.", "r²SCAN single point of a clean dipole, with a search for lower electronic states, in the DFT code (288 atoms): 31 s on one H200.", "HSE06 single point of a clean dipole, with a search for lower electronic states, in the DFT code (288 atoms): 52 s on one H100.", "LAK single point of a clean dipole, with a search for lower electronic states, in the DFT code (288 atoms): 39 s on one H200.", "r²SCAN relaxations of the stacking fault alone, in the DFT code (12 atoms): 108 s on 8 vCPUs (AMD EPYC).", "a search for other forms of the cores, with the learned potential PET-MAD, 2 runs (288 atoms): 327 to 406 s each on 16 vCPUs (Intel Xeon).", "r²SCAN single point of the perfect supercell, with a search for lower electronic states, in the DFT code (288 atoms): 27 s on one H200.", "HSE06 single point of the perfect supercell, with a search for lower electronic states, in the DFT code (288 atoms): 36 s on one H200.", "LAK single point of the perfect supercell, with a search for lower electronic states, in the DFT code (288 atoms): 32 s on one H100.", "r²SCAN relaxations of a clean dipole's atoms and cell, in the DFT code (288 atoms): 68 s on one H100."]}